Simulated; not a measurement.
{"material": "R-3 MgPdF₆(0001) on Fm-3m CaF₂(111)", "family": "junctions of semiconductors and insulators", "design": {"substrate": "CaF2", "film": "MgPdF6", "fit": 1}, "method": "One abrupt interface between two stoichiometric slabs in vacuum, at 0 K, with the film strained to the substrate. Indices are on the axes of each space group's standard setting. Each crystal was relaxed beforehand in r²SCAN+rVV10 in VASP. The learned potential PET-MAD ranked its faces and endings, and with D3 chose the arrangement, and but for magnetic metals and some other magnets set the film's thinning and inner displacements and each slab's far face, which DFT holds as they are. r²SCAN+rVV10 in our DFT code (PAW, 480 eV, dipole correction) relaxed up to 6 Å on each side of the interface, and the same atoms of each slab alone, for up to three pairs of endings. The values are those of the pair with the highest work of separation less the cost of its two cuts, which is the potential's less what the bare slabs gain in DFT. Band edges are those of the unstrained bulk crystals in HSE06, plus any spin–orbit shift from r²SCAN in VASP, lined up by the atoms' potentials in each slab's middle, and followed to the interface along any field there.", "check_against_measurements": {"summary": "The valence offsets were compared with published measurements on 103 pairs, whatever face was measured, and the conduction offsets on 40, many of them derived from measured gaps. They were 0.91 and 0.93 eV off (root mean square). Half of the valence offsets were within 0.38 eV, but 19 missed by over 1 eV, and the worst by 3.9 eV. Sorted afterwards, those with a face that is said to be made neutral by a partly filled plane, or with a warning of a field, did no better than predicting no change, and those with a gap of over 6 eV were about 1.2 eV off. The work and the dipole are unchecked. About a fifth of the library was added after this comparison: most of its magnets, ordered alloys and semimetals, every crystal of over 24 atoms, and those with Pr, Nd or a noble gas.", "properties": {"valence offset": {"bar": "missed, with a mean error in a change of 0.92 eV, against a bar of 0.35 and 1.76 for predicting no change", "least_change_taken_as_resolved": "0.95 eV"}, "conduction offset": {"bar": "missed, with a mean error in a change of 0.70 eV, against a bar of 0.35 and 1.42 for predicting no change", "least_change_taken_as_resolved": "0.95 eV"}}}, "known_limit": "Our DFT code often warns that a k-mesh, which is shifted off Γ, lacks the crystal's symmetry. For 107 bulk crystals with that warning, the HSE06 gaps were within 0.1 eV of VASP's. Its effect on the slabs is untested.", "warnings": ["Nothing tests how far the two crystals would react in time, or whether this interface could be grown. Other faces, endings or oxygen contents can give very different values."], "caution": "Some of these results are doubtful; see the notes after them.", "substrate": {"formula": "CaF2", "space_group": "Fm-3m", "lattice_lengths_A": [5.427, 5.427, 5.427], "face": "(111)", "cells_in_the_ending": 1, "outer_planes_before_relaxing": "F, Ca at 0.8 Å, F at 1.6 Å", "on_the_relaxed_bare_face": "each element's outermost atom lies at a depth of 0.0 Å for F and 0.8 Å for Ca", "hse06_gap_eV": 9.49, "r2scan_rvv10_gap_without_spin_orbit_coupling_eV": 7.94, "spin_orbit_coupling_included": false, "bare_ionisation_energy_eV": 9.65, "bare_electron_affinity_eV": 0.16}, "film": {"formula": "MgPdF6", "space_group": "R-3", "lattice_lengths_A": [4.859, 4.859, 13.521], "face": "(0001)", "cells_in_the_ending": 2, "outer_planes_before_relaxing": "Mg, F₆ at 1.1 Å, Pd₂ at 2.3 Å", "on_the_relaxed_bare_face": "each element's outermost atom lies at a depth of 0.0 Å for F, 1.0 Å for Mg and 1.1 Å for Pd", "note": "The lattice lengths are the unstrained crystal's, and the bare levels the strained film's.", "hse06_gap_eV": 4.24, "r2scan_rvv10_gap_without_spin_orbit_coupling_eV": 2.47, "spin_orbit_coupling_included": true, "bare_ionisation_energy_eV": 11.89, "bare_electron_affinity_eV": 7.65}, "fit": "4 cells of MgPdF₆(0001) on 7 of CaF₂(111), with [1-210] along [2-31], in 89.3 Å² and 254 atoms; the film is strained by +4.5% and +4.5% in the plane and −4.4% along its normal", "values": {"valence_offset_eV": -0.73, "conduction_offset_eV": -5.99, "work_of_separation_J_per_m2": 0.41, "shortest_distance_across_A": 1.9, "interface_dipole_eV": 1.5, "alignment": "staggered (type II), with the lower conduction edge in MgPdF₆ and the higher valence edge in CaF₂"}, "standard_errors": {}, "definitions": {"valence_offset_eV": "The film's valence edge less the substrate's.", "conduction_offset_eV": "The film's conduction edge less the substrate's.", "work_of_separation_J_per_m2": "The energy to part the interface into two relaxed slabs, with the film still strained.", "shortest_distance_across_A": "The shortest distance between an atom of the substrate and one of the film.", "interface_dipole_eV": "How far joining raises the film's levels against the substrate's, from where a common vacuum level puts them."}, "search": ["the learned potential PET-MAD, with D3's dispersion, relaxed 32 placings, and has a work of separation of 0.48 J/m² for this one", "CaF₂ ends, before relaxing and in one cell of its face, in F, Ca at 0.8 Å, F at 1.6 Å", "MgPdF₆(0001) is made neutral by a partly filled outer plane, and ends, before relaxing and in 2 cells of its face, in Mg, F₆ at 1.1 Å, Pd₂ at 2.3 Å"], "other_endings": [], "bonding": "shortest distance across 1.90 Å (Mg–F, the film's atom first); contacts within 1.17 times their covalent radii and 0.7 Å of both atoms' shortest: Mg–F 2.2 per nm² at 1.90–1.99 Å, F–Ca 3.4 per nm² at 2.58–2.72 Å", "structure": {"cell_A": [[-1.919, 9.97, 0.0], [-7.675, -6.647, 0.0], [0.0, 0.0, 48.0]], "symbols": "F Ca F F Ca F F Ca F F Ca F F Ca F F Ca F F Ca F F Ca F F Ca F F Ca F F Ca F F Ca F F Ca F F Ca F F Ca F F Ca F F Ca F F Ca F F Ca F F Ca F F Ca F F Ca F F Ca F F Ca F F Ca F F Ca F F Ca F F Ca F F Ca F F Ca F F Ca F F Ca F F Ca F F Ca F F Ca F F Ca F F Ca F F Ca F F Ca F F Ca F F Ca F F Ca F Mg F F F F F F Pd Pd F F F F F F Mg Mg F F F F F F Pd Pd F F F F F F Mg Mg F F F F F F Pd Pd F F F F F F Mg Mg F F F F F F Pd Pd F F F F F F Mg Mg F F F F F F Pd Pd F F F F F F Mg Mg F F F F F F Pd Pd F F F F F F Mg Mg F F F F F F Pd Pd F F F F F F Mg Mg F F F F F F Pd Pd F F F F F F Mg", "substrate_atoms": 126, "positions_from_the_learned_potential_A": [[-5.75, -3.32, 6.79], [-3.84, -2.22, 7.6], [-5.75, -1.11, 8.39], [-3.84, -2.22, 9.93], [-5.76, -1.11, 10.71], [-5.76, -3.32, 11.5], [-5.76, -1.11, 13.07], [-5.76, -3.32, 13.86], [-3.84, -2.22, 14.64], [-5.76, -3.32, 16.21], [-3.84, -2.22, 16.99], [-5.76, -1.11, 17.77], [-3.83, -2.2, 19.32], [-5.76, -1.07, 20.14], [-5.72, -3.32, 20.83], [-5.74, -1.09, 22.4], [-5.73, -3.25, 23.1], [-3.85, -2.25, 23.82], [-7.67, 0.0, 6.79], [-5.75, 1.11, 7.6], [-7.67, 2.22, 8.39], [-5.76, 1.11, 9.93], [-7.68, 2.21, 10.71], [-7.67, -0.0, 11.5], [-7.67, 2.22, 13.07], [-7.67, -0.0, 13.86], [-5.76, 1.11, 14.64], [-7.67, -0.0, 16.21], [-5.76, 1.11, 16.99], [-7.67, 2.22, 17.77], [-5.78, 1.11, 19.32], [-7.69, 2.22, 20.18], [-7.72, 0.03, 20.99], [-7.68, 2.41, 22.5], [-7.69, -0.02, 23.38], [-5.77, 1.11, 23.76], [-3.83, 0.0, 6.79], [-1.92, 1.11, 7.6], [-3.83, 2.22, 8.39], [-1.92, 1.11, 9.93], [-3.84, 2.21, 10.71], [-3.84, -0.0, 11.5], [-3.84, 2.22, 13.07], [-3.84, -0.0, 13.86], [-1.92, 1.11, 14.64], [-3.84, -0.0, 16.21], [-1.92, 1.11, 16.99], [-3.84, 2.22, 17.77], [-1.92, 1.1, 19.3], [-3.83, 2.22, 20.14], [-3.83, 0.04, 20.91], [-3.82, 2.34, 22.45], [-3.83, 0.01, 23.32], [-1.89, 1.13, 23.8], [-5.75, 3.33, 6.79], [-3.84, 4.43, 7.6], [-5.75, 5.54, 8.39], [-3.84, 4.43, 9.93], [-5.76, 5.54, 10.71], [-5.76, 3.32, 11.5], [-5.76, 5.54, 13.07], [-5.76, 3.32, 13.86], [-3.84, 4.43, 14.64], [-5.76, 3.32, 16.21], [-3.84, 4.43, 16.99], [-5.76, 5.54, 17.77], [-3.83, 4.43, 19.32], [-5.74, 5.52, 20.14], [-5.75, 3.3, 20.88], [-5.76, 5.42, 22.5], [-5.73, 3.27, 23.3], [-3.82, 4.34, 24.3], [-9.59, 3.33, 6.79], [-7.67, 4.43, 7.6], [-7.67, -4.43, 8.39], [-7.67, 4.43, 9.93], [-7.68, -4.43, 10.71], [-1.92, 9.97, 11.5], [-7.67, -4.43, 13.07], [0.0, 0.0, 13.86], [-7.67, 4.43, 14.64], [0.0, 0.0, 16.21], [-7.67, 4.43, 16.99], [-7.67, -4.43, 17.77], [-7.67, 4.42, 19.32], [-7.67, -4.46, 20.11], [-1.94, 9.94, 20.87], [-7.59, -4.49, 22.37], [-0.05, -0.04, 23.29], [-7.86, 4.66, 24.24], [-1.91, 3.33, 6.79], [-7.67, -2.22, 7.6], [-1.91, 5.54, 8.39], [-7.67, -2.22, 9.93], [-1.92, 5.54, 10.71], [-1.92, 3.32, 11.5], [-1.92, 5.54, 13.07], [-1.92, 3.32, 13.86], [-7.67, -2.22, 14.64], [-1.92, 3.32, 16.21], [-7.67, -2.22, 16.99], [-1.92, 5.54, 17.77], [-7.67, -2.19, 19.33], [-1.93, 5.54, 20.17], [-1.88, 3.3, 20.86], [-2.05, 5.45, 22.47], [-1.85, 3.28, 23.21], [-7.64, -2.27, 23.76], [-3.83, 6.65, 6.79], [-1.92, 7.75, 7.6], [-1.91, -1.11, 8.39], [-1.92, 7.75, 9.93], [-1.92, -1.11, 10.71], [-3.84, 6.64, 11.5], [-1.92, -1.11, 13.07], [-3.84, 6.65, 13.86], [-1.92, 7.75, 14.64], [-3.84, 6.65, 16.21], [-1.92, 7.75, 16.99], [-1.92, -1.11, 17.77], [-1.93, 7.74, 19.32], [-1.94, -1.11, 20.15], [-3.87, 6.63, 20.92], [-1.94, -1.13, 22.44], [-3.85, 6.65, 23.31], [-1.93, 7.71, 23.82], [-6.44, 3.6, 40.21], [-2.09, 5.37, 41.18], [-5.36, 4.84, 41.21], [-4.25, 7.35, 41.11], [-6.01, 1.9, 41.15], [-4.35, -0.28, 41.13], [-3.3, 2.16, 41.21], [-5.49, 6.43, 40.12], [-4.57, 1.24, 40.11], [-4.06, 5.67, 38.98], [-8.56, -0.36, 38.96], [-2.04, 3.57, 39.1], [-2.95, 0.76, 39.06], [-4.86, 2.98, 39.09], [-5.81, 0.36, 38.94], [-3.57, 4.15, 37.87], [-7.42, 0.76, 37.84], [-4.09, 7.47, 36.8], [-2.39, 5.32, 36.81], [-9.05, 1.21, 36.81], [-3.13, 2.49, 36.8], [-6.23, 1.99, 36.81], [-5.21, 4.53, 36.81], [-2.62, 6.88, 35.72], [-6.46, 3.56, 35.72], [-8.83, -0.35, 34.63], [-2.84, 8.45, 34.64], [-3.86, 5.91, 34.63], [-4.99, 2.97, 34.63], [-1.88, 3.46, 34.64], [-2.9, 0.92, 34.63], [-5.5, 6.33, 33.57], [-4.54, 1.34, 33.57], [-4.09, -0.28, 32.49], [-4.31, 7.53, 32.5], [-6.17, 1.76, 32.5], [-5.04, 4.7, 32.49], [-3.35, 2.55, 32.5], [-2.33, 5.09, 32.5], [-7.41, 0.79, 31.41], [-3.58, 4.11, 31.41], [-3.02, 8.47, 30.4], [-2.86, 0.72, 30.34], [-8.65, -0.23, 30.33], [-2.15, 3.5, 30.26], [-3.76, 5.65, 30.27], [-4.83, 3.17, 30.29], [-2.55, 6.88, 29.32], [-6.46, 3.57, 29.25], [-6.11, 2.0, 28.19], [-4.41, -0.15, 28.21], [-3.33, 2.46, 27.77], [-2.21, 5.14, 27.85], [-5.07, 4.69, 27.89], [-4.18, 7.42, 28.4], [-4.77, 1.27, 26.99], [-5.32, 6.57, 27.15], [-3.52, 0.66, 25.72], [-5.09, 2.83, 25.85], [-6.08, 0.22, 26.2], [-3.82, 6.11, 26.05], [-8.44, -0.65, 25.81], [-1.83, 3.57, 25.79], [-3.66, 4.11, 26.37], [-1.64, 1.94, 40.21], [-4.96, -2.94, 41.18], [-8.23, -3.46, 41.21], [-7.12, -0.96, 41.11], [-1.22, 0.24, 41.15], [-9.15, 1.38, 41.13], [-8.1, 3.82, 41.21], [-8.36, -1.88, 40.12], [-9.37, 2.9, 40.11], [-6.94, -2.64, 38.98], [-3.77, -2.02, 38.96], [-6.84, 5.23, 39.1], [-7.75, 2.42, 39.06], [-7.74, -5.32, 39.09], [-2.93, 8.67, 38.94], [-6.45, -4.16, 37.87], [-2.62, -0.9, 37.84], [-6.96, -0.84, 36.8], [-5.27, -2.99, 36.81], [-4.25, -0.45, 36.81], [-7.92, 4.15, 36.8], [-1.43, 0.33, 36.81], [-8.09, -3.78, 36.81], [-5.5, -1.43, 35.72], [-1.66, 1.9, 35.72], [-4.03, -2.02, 34.63], [-5.72, 0.14, 34.64], [-6.74, -2.4, 34.63], [-7.87, -5.34, 34.63], [-6.68, 5.12, 34.64], [-7.7, 2.58, 34.63], [-8.37, -1.98, 33.57], [-9.33, 3.0, 33.57], [-8.88, 1.38, 32.49], [-7.19, -0.78, 32.5], [-1.37, 0.1, 32.5], [-7.92, -3.6, 32.49], [-8.15, 4.21, 32.5], [-5.21, -3.22, 32.5], [-2.62, -0.87, 31.41], [-6.46, -4.2, 31.41], [-5.96, 0.18, 30.32], [-7.63, 2.38, 30.33], [-3.9, -1.84, 30.35], [-6.92, 5.16, 30.28], [-6.67, -2.63, 30.32], [-7.72, -5.15, 30.31], [-5.5, -1.43, 29.27], [-1.72, 1.87, 29.24], [-1.29, 0.19, 28.29], [-9.1, 1.33, 28.12], [-8.0, 4.08, 27.83], [-4.99, -3.07, 28.19], [-8.17, -3.72, 28.09], [-7.15, -1.18, 28.17], [-1.84, 9.53, 27.07], [-8.27, -2.14, 26.96], [-8.19, 2.5, 25.77], [-0.31, 1.11, 25.99], [-3.12, 8.62, 26.12], [-6.72, -2.93, 26.09], [-3.7, -1.78, 26.33], [-6.33, 5.66, 25.81], [-6.21, -4.83, 26.1]], "relaxed_positions_A": [[-5.75, -3.32, 6.79], [-3.84, -2.22, 7.6], [-5.75, -1.11, 8.39], [-3.84, -2.22, 9.93], [-5.76, -1.11, 10.71], [-5.76, -3.32, 11.5], [-5.76, -1.11, 13.07], [-5.76, -3.32, 13.86], [-3.84, -2.22, 14.64], [-5.76, -3.32, 16.21], [-3.84, -2.22, 16.99], [-5.76, -1.11, 17.77], [-3.83, -2.21, 19.33], [-5.76, -1.07, 20.11], [-5.71, -3.32, 20.83], [-5.75, -1.08, 22.39], [-5.73, -3.24, 23.08], [-3.85, -2.24, 23.85], [-7.67, 0.0, 6.79], [-5.75, 1.11, 7.6], [-7.67, 2.22, 8.39], [-5.76, 1.11, 9.93], [-7.68, 2.21, 10.71], [-7.67, -0.0, 11.5], [-7.67, 2.22, 13.07], [-7.67, 0.0, 13.86], [-5.76, 1.11, 14.64], [-7.67, 0.0, 16.21], [-5.76, 1.11, 16.99], [-7.67, 2.22, 17.77], [-5.77, 1.11, 19.33], [-7.69, 2.21, 20.13], [-7.72, 0.03, 20.98], [-7.68, 2.38, 22.5], [-7.7, -0.02, 23.33], [-5.77, 1.1, 23.82], [-3.83, 0.0, 6.79], [-1.92, 1.11, 7.6], [-3.83, 2.22, 8.39], [-1.92, 1.11, 9.93], [-3.84, 2.21, 10.71], [-3.84, -0.0, 11.5], [-3.84, 2.22, 13.07], [-3.84, 0.0, 13.86], [-1.92, 1.11, 14.64], [-3.84, 0.0, 16.21], [-1.92, 1.11, 16.99], [-3.84, 2.22, 17.77], [-1.92, 1.1, 19.32], [-3.83, 2.21, 20.11], [-3.83, 0.04, 20.91], [-3.81, 2.31, 22.45], [-3.83, 0.01, 23.3], [-1.88, 1.13, 23.84], [-5.75, 3.33, 6.79], [-3.84, 4.43, 7.6], [-5.75, 5.54, 8.39], [-3.84, 4.43, 9.93], [-5.76, 5.54, 10.71], [-5.76, 3.32, 11.5], [-5.76, 5.54, 13.07], [-5.76, 3.32, 13.86], [-3.84, 4.43, 14.64], [-5.76, 3.32, 16.21], [-3.84, 4.43, 16.99], [-5.76, 5.54, 17.77], [-3.83, 4.43, 19.34], [-5.74, 5.52, 20.11], [-5.75, 3.3, 20.89], [-5.75, 5.42, 22.51], [-5.72, 3.24, 23.23], [-3.82, 4.32, 24.33], [-9.59, 3.33, 6.79], [-7.67, 4.43, 7.6], [-7.67, -4.43, 8.39], [-7.67, 4.43, 9.93], [-7.68, -4.43, 10.71], [-1.92, 9.97, 11.5], [-7.67, -4.43, 13.07], [0.0, 0.0, 13.86], [-7.67, 4.43, 14.64], [0.0, 0.0, 16.21], [-7.67, 4.43, 16.99], [-7.67, -4.43, 17.77], [-7.67, 4.42, 19.33], [-7.66, -4.45, 20.08], [-1.94, 9.94, 20.87], [-7.59, -4.48, 22.36], [-0.06, -0.04, 23.21], [-7.91, 4.68, 24.26], [-1.91, 3.33, 6.79], [-7.67, -2.22, 7.6], [-1.91, 5.54, 8.39], [-7.67, -2.22, 9.93], [-1.92, 5.54, 10.71], [-1.92, 3.32, 11.5], [-1.92, 5.54, 13.07], [-1.92, 3.32, 13.86], [-7.67, -2.22, 14.64], [-1.92, 3.32, 16.21], [-7.67, -2.22, 16.99], [-1.92, 5.54, 17.77], [-7.67, -2.19, 19.34], [-1.92, 5.54, 20.14], [-1.89, 3.3, 20.86], [-2.03, 5.45, 22.48], [-1.83, 3.27, 23.17], [-7.64, -2.26, 23.81], [-3.83, 6.65, 6.79], [-1.92, 7.75, 7.6], [-1.91, -1.11, 8.39], [-1.92, 7.75, 9.93], [-1.92, -1.11, 10.71], [-3.84, 6.64, 11.5], [-1.92, -1.11, 13.07], [-3.84, 6.65, 13.86], [-1.92, 7.75, 14.64], [-3.84, 6.65, 16.21], [-1.92, 7.75, 16.99], [-1.92, -1.11, 17.77], [-1.93, 7.74, 19.34], [-1.94, -1.11, 20.11], [-3.87, 6.63, 20.92], [-1.94, -1.12, 22.42], [-3.85, 6.67, 23.25], [-1.94, 7.72, 23.86], [-6.44, 3.6, 40.24], [-2.09, 5.37, 41.21], [-5.36, 4.84, 41.24], [-4.25, 7.35, 41.14], [-6.01, 1.9, 41.18], [-4.35, -0.28, 41.16], [-3.3, 2.16, 41.24], [-5.49, 6.43, 40.15], [-4.57, 1.24, 40.14], [-4.06, 5.67, 39.01], [-8.56, -0.36, 38.99], [-2.04, 3.57, 39.13], [-2.95, 0.76, 39.09], [-4.86, 2.98, 39.12], [-5.81, 0.36, 38.97], [-3.57, 4.15, 37.9], [-7.42, 0.76, 37.87], [-4.08, 7.47, 36.83], [-2.39, 5.32, 36.84], [-9.05, 1.21, 36.84], [-3.13, 2.49, 36.83], [-6.23, 1.99, 36.84], [-5.21, 4.53, 36.84], [-2.62, 6.88, 35.75], [-6.45, 3.56, 35.75], [-8.83, -0.36, 34.66], [-2.84, 8.45, 34.67], [-3.86, 5.91, 34.66], [-4.99, 2.97, 34.66], [-1.88, 3.46, 34.67], [-2.9, 0.92, 34.66], [-5.5, 6.33, 33.6], [-4.54, 1.34, 33.6], [-4.08, -0.28, 32.52], [-4.31, 7.53, 32.53], [-6.17, 1.76, 32.53], [-5.04, 4.7, 32.52], [-3.35, 2.55, 32.53], [-2.33, 5.09, 32.53], [-7.41, 0.79, 31.44], [-3.58, 4.11, 31.44], [-3.03, 8.46, 30.44], [-2.85, 0.73, 30.4], [-8.65, -0.22, 30.37], [-2.15, 3.5, 30.32], [-3.75, 5.66, 30.33], [-4.83, 3.18, 30.33], [-2.53, 6.86, 29.3], [-6.46, 3.6, 29.22], [-6.08, 1.98, 28.27], [-4.37, -0.14, 28.28], [-3.31, 2.46, 27.83], [-2.18, 5.21, 27.94], [-5.08, 4.68, 27.94], [-4.21, 7.4, 28.46], [-4.75, 1.27, 27.04], [-5.33, 6.55, 27.2], [-3.5, 0.67, 25.78], [-5.1, 2.8, 25.91], [-6.06, 0.21, 26.29], [-3.83, 6.1, 26.11], [-8.42, -0.63, 25.88], [-1.82, 3.61, 25.86], [-3.68, 4.11, 26.3], [-1.64, 1.94, 40.24], [-4.96, -2.94, 41.21], [-8.23, -3.46, 41.24], [-7.12, -0.96, 41.14], [-1.22, 0.24, 41.18], [-9.15, 1.38, 41.16], [-8.1, 3.82, 41.24], [-8.36, -1.88, 40.15], [-9.37, 2.9, 40.14], [-6.94, -2.64, 39.01], [-3.77, -2.02, 38.99], [-6.84, 5.23, 39.13], [-7.75, 2.42, 39.09], [-7.74, -5.32, 39.12], [-2.93, 8.67, 38.97], [-6.45, -4.16, 37.9], [-2.62, -0.9, 37.87], [-6.96, -0.84, 36.83], [-5.27, -2.99, 36.84], [-4.25, -0.45, 36.84], [-7.92, 4.15, 36.83], [-1.43, 0.33, 36.84], [-8.09, -3.78, 36.84], [-5.5, -1.43, 35.75], [-1.66, 1.9, 35.75], [-4.03, -2.02, 34.66], [-5.72, 0.14, 34.67], [-6.74, -2.4, 34.66], [-7.87, -5.34, 34.66], [-6.68, 5.12, 34.67], [-7.7, 2.58, 34.66], [-8.37, -1.98, 33.6], [-9.33, 3.0, 33.6], [-8.88, 1.38, 32.52], [-7.19, -0.78, 32.53], [-1.37, 0.1, 32.53], [-7.92, -3.6, 32.52], [-8.15, 4.21, 32.53], [-5.21, -3.22, 32.53], [-2.62, -0.87, 31.44], [-6.45, -4.2, 31.44], [-5.96, 0.17, 30.37], [-7.62, 2.38, 30.37], [-3.9, -1.83, 30.4], [-6.92, 5.15, 30.34], [-6.65, -2.63, 30.37], [-7.72, -5.14, 30.35], [-5.49, -1.42, 29.27], [-1.77, 1.88, 29.22], [-1.29, 0.18, 28.38], [-9.08, 1.36, 28.19], [-8.0, 4.11, 27.88], [-4.98, -3.08, 28.26], [-8.19, -3.67, 28.19], [-7.15, -1.16, 28.24], [-1.84, 9.56, 27.14], [-8.27, -2.11, 27.03], [-8.19, 2.53, 25.85], [-0.35, 1.13, 26.08], [-3.13, 8.61, 26.23], [-6.74, -2.92, 26.18], [-3.71, -1.79, 26.4], [-6.34, 5.65, 25.86], [-6.24, -4.83, 26.08]], "largest_force_eV_per_A": 0.015}, "notes_on_the_results": {"warnings": ["Alone, the slab of MgPdF₆ has states deep in its gap, as a face that isn't fully reconstructed does. Its bare levels, the dipole and the work may therefore be far from a real surface's, and so may the line-up where the crystals hardly bond.", "The joined cell has rearranged, moving an atom of Mg in MgPdF₆ by 1.3 Å, and another search could end elsewhere.", "Alone, the slab of MgPdF₆ has rearranged, moving an atom of Mg by 1.9 Å. Its bare levels are that slab's, and the work is measured against it."]}, "run_times": ["structure search with the learned potential PET-MAD and D3 (254 atoms): 891 s on 16 vCPUs (AMD EPYC).", "r²SCAN+rVV10 potentials and edges of a bulk crystal in our DFT code, 2 runs (3 to 8 atoms): 9 to 14 s each on 16 vCPUs (Intel Xeon).", "HSE06 band edges of a bulk crystal in our DFT code, 2 runs (3 to 8 atoms): 5 to 21 s each on 16 vCPUs (Intel Xeon).", "r²SCAN+rVV10 relaxation of a slab in our DFT code (254 atoms): 3,611 s on 16 vCPUs (Intel Xeon).", "r²SCAN+rVV10 relaxation of a slab in our DFT code, 3 runs (126 to 254 atoms): 96 to 652 s each on 16 vCPUs (AMD EPYC, Intel Xeon).", "r²SCAN+rVV10 single point of a slab in our DFT code (254 atoms): 405 s on 60 vCPUs (Intel Xeon).", "r²SCAN+rVV10 single point of a slab in our DFT code, 2 runs (126 to 128 atoms): 141 to 203 s each on 16 vCPUs (AMD EPYC, Intel Xeon)."]}